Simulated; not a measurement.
{"title": "Ordered monolayers of R–PO(OH)₂ (R = phenyl) on bare monoclinic ZrO₂(001)", "method": "Plane-wave PAW DFT in VASP 6.6.1, at 0 K with no vibrations. rev-vdW-DF2 relaxed the structures, and r²SCAN+rVV10, optB88-vdW and BEEF-vdW are single points on those. The three vdW-DFs use VASP's recommended PAW datasets at 500 eV, and r²SCAN+rVV10 harder ones at 600 eV. The single points have real-space projectors, a dipole correction and on a metal a finer mesh of k-points than the relaxations. Smearing is Gaussian, of 0.15 eV on a metal and otherwise 0.03, and energies are extrapolated to none. At each density, rigid molecules with extended chains were packed from random starts, the learned potential PET-MAD-S with D3 relaxed and varied the best of those, and DFT relaxed the lowest few. The free molecule is the lowest of up to four conformers, with its chain extended. A second search on the potential began from the lowest arrangements of the heads and their protons that it had found with ethyl tails.", "known_errors": "This kind of calculation missed our marks against measured monolayers, each of which was compared at its measured density, or else at the one with the lowest energy per molecule. For 33 layers the change of work function was off by 0.5 to 0.6 eV (69 to 87%, by the functional), mostly too negative, which is about as poor as guessing one value. Only 8 of those were measured from a clean face, and there rev-vdW-DF2 was off by 0.4 eV (56%). The tilts of 22 were off by 23° (109%), mostly too large. The thicknesses of 13 were off by 18%, and the densities of 18 by 19%, both mostly too small. The energies are unchecked. A second, harder search of 55 random layers found a packing over 0.1 eV lower for 3 of them, by up to 0.3 eV (16%). It moved their changes of work function, which depend strongly on the packing, by about 0.14 eV (12%) on average, and by up to 1.6 eV. Finer k-points moved 16 layers' energies by at most 0.02 eV (0.3% on average). The layer is a perfect crystal with at most three molecules in its cell, on a flat face. So small a cell can space the heads unevenly, which overstates a layer's crowding. A real layer has disordered chains, domains and pinholes, and may rebuild the face, as thiolates do on Cu, Ag and Au by binding adatoms. The search started from the stated form of the head, with acidic protons free to move, so another form may be lower. No barrier to forming the layer, or to its falling apart, was calculated. The energies leave out the entropy that a gas loses on binding, and any solvent, so they don't by themselves say which density forms. ", "face": {"name": "bare monoclinic ZrO₂(001)", "made": "The slab was cut from the bulk crystal, with 4 trilayers, of which the lowest is held. Its back is bare and relaxed. It keeps the lattice constants of r²SCAN+rVV10, and was relaxed again in each layer's own cell.", "reference": "In some cells the clean face takes another form, which in rev-vdW-DF2 lowers its energy by 0.14 eV per nm², and changes its work function by +0.34 eV. The energies and changes of work function all count from that form, whose gain per area and vacuum level are from runs in one such cell."}, "molecule": {"formula": "C₆H₇O₃P", "smiles": "OP(=O)(O)c1ccccc1", "R": "phenyl"}, "equation": "R–PO(OH)₂ → RPO₃H* + H*", "notation": "* marks what is on the face, and a negative energy is downhill from the clean face and the gas. The H* is on one of the face's anions. A tilt is from the face's normal, and the thickness runs from the clean face's highest atom to each molecule's highest, both other than H, and is averaged over the cell's molecules. The change of work function is that of the vacuum level over the face, against that under the slab. It leaves out band bending.", "layers": [{"molecules_per_nm²": 3.73, "area_per_molecule_Å²": 26.8, "molecules_in_the_cell": 1, "k_points": "3×3", "energy_of_the_equation_per_molecule_eV": {"rev-vdW-DF2": -3.44, "r²SCAN+rVV10": -3.79, "optB88-vdW": -3.77, "BEEF-vdW": -2.59}, "energy_per_area_in_rev-vdW-DF2_eV_per_nm²": -12.8, "change_of_work_function_eV": {"rev-vdW-DF2": -1.8, "r²SCAN+rVV10": -1.83, "optB88-vdW": -1.81, "BEEF-vdW": -1.75}, "tilt_of_each_tail_degrees": [39], "thickness_Å": 5.1, "each_molecule's_bonds_to_the_face_Å": ["O–Zr 2.20, O–Zr 2.27, O–Zr 2.52"], "packings_relaxed_with_the_potential": 240, "DFT's_other_packings_above_it_eV_per_molecule": [0.06, 0.18, 0.23], "notes_on_the_results": {"doubts": ["One of the face's O has moved by 0.8 Å under the layer, and the values include that change of the face."]}}, {"molecules_per_nm²": 2.48, "area_per_molecule_Å²": 40.2, "molecules_in_the_cell": 2, "k_points": "2×3", "energy_of_the_equation_per_molecule_eV": {"rev-vdW-DF2": -3.76, "r²SCAN+rVV10": -4.21, "optB88-vdW": -4.03, "BEEF-vdW": -2.91}, "energy_per_area_in_rev-vdW-DF2_eV_per_nm²": -9.3, "change_of_work_function_eV": {"rev-vdW-DF2": -2.33, "r²SCAN+rVV10": -2.36, "optB88-vdW": -2.34, "BEEF-vdW": -2.24}, "tilt_of_each_tail_degrees": [18, 26], "thickness_Å": 5.3, "each_molecule's_bonds_to_the_face_Å": ["O–Zr 2.15, O–Zr 2.19, O–Zr 2.35, O–Zr 2.36", "O–Zr 2.21, O–Zr 2.26, O–Zr 2.29, O–Zr 2.33"], "packings_relaxed_with_the_potential": 446, "DFT's_other_packings_above_it_eV_per_molecule": [0.02, 0.04, 0.08, 0.46], "notes_on_the_results": {"doubts": ["Protons moved as it relaxed. In each cell the molecules have given 4 to the face, where by the equation they give 2. The values are of the relaxed structure.", "One of the face's O has moved by 2.8 Å under the layer, and the values include that change of the face."]}}], "between_the_densities": {"molecules_per_nm²_with_the_lowest_energy_per_molecule": {"rev-vdW-DF2": 2.48, "r²SCAN+rVV10": 2.48, "optB88-vdW": 2.48, "BEEF-vdW": 2.48}, "one_density_is_within_0.05_eV_of_the_lowest_in_every_method": true, "energy_of_each_added_molecule_eV": {"from 2.48 to 3.73 per nm²": {"rev-vdW-DF2": -2.8, "r²SCAN+rVV10": -3.0, "optB88-vdW": -3.2, "BEEF-vdW": -2.0}}, "note": "An added molecule's energy is a small difference between two layers, which magnifies their errors several times."}, "structure_of_one_layer": {"molecules_per_nm²": 3.73, "cell_Å": [[5.128, 0.0, 0.0], [0.0, 5.232, 0.0], [0.0, 0.0, 36.0]], "atoms_Å": ["O 4.07 3.73 1.00 held", "O 1.31 1.07 1.24 held", "Zr 2.83 5.00 1.90 held", "Zr 0.12 2.43 2.08 held", "O 1.55 3.73 2.69 held", "O 3.70 1.30 2.99 held", "O 3.97 3.99 3.60", "O 0.93 1.58 3.99", "Zr 2.51 2.83 4.51", "Zr 4.82 0.22 4.83", "O 1.25 4.18 5.35", "O 3.25 1.31 5.77", "O 3.65 3.88 6.22", "O 0.50 1.00 6.70", "Zr 2.12 5.00 7.18", "Zr 4.39 2.39 7.51", "O 0.87 3.61 8.02", "O 2.84 1.32 8.43", "O 3.24 3.97 8.88", "O 0.06 1.57 9.38", "Zr 1.71 2.76 9.84", "Zr 4.05 0.15 10.23", "O 0.55 4.21 10.72", "O 2.20 0.96 10.93", "O 4.51 1.30 12.04", "P 3.89 2.59 12.59", "O 3.12 3.41 11.49", "O 5.01 3.56 13.16", "C 2.85 2.27 14.01", "C 2.84 3.18 15.08", "C 1.99 2.97 16.17", "C 1.13 1.86 16.18", "C 1.15 0.95 15.12", "C 2.02 1.15 14.05", "H 5.49 3.95 12.35", "H 3.49 4.06 15.06", "H 1.98 3.68 16.99", "H 0.44 1.72 17.02", "H 0.49 0.08 15.12", "H 2.04 0.43 13.23", "H 1.51 0.23 10.92"]}, "run_times": ["rev-vdW-DF2 relaxation of a molecule in VASP, with the learned potential PET-MAD-S choosing the steps, 2 runs (17 atoms): 363 to 450 s each on 32 vCPUs (AMD EPYC, Intel Xeon).", "single points of a molecule in VASP, in rev-vdW-DF2, optB88-vdW, BEEF-vdW (17 atoms): 207 s on 32 vCPUs (Intel Xeon).", "single points of a molecule in VASP, in r²SCAN+rVV10 (17 atoms): 248 s on 32 vCPUs (AMD EPYC).", "search over packings with the learned potential PET-MAD-S and D3, 11 runs (37 to 41 atoms): 141 to 274 s each on 16 vCPUs (AMD EPYC, Intel Xeon).", "rev-vdW-DF2 relaxation in VASP, with the learned potential PET-MAD-S choosing the steps, 6 runs (24 to 41 atoms): 270 to 513 s each on 16 vCPUs (AMD EPYC, Intel Xeon).", "single points in VASP, in rev-vdW-DF2, optB88-vdW, BEEF-vdW, 2 runs (24 to 41 atoms): 408 to 579 s each on 16 vCPUs (AMD EPYC).", "single points in VASP, in r²SCAN+rVV10, 4 runs (24 to 106 atoms): 184 to 2,319 s each on 32 vCPUs (AMD EPYC).", "single points in VASP, in rev-vdW-DF2, with spin (41 atoms): 416 s on 16 vCPUs (AMD EPYC).", "search over packings with the learned potential PET-MAD-S and D3, 11 runs (98 to 106 atoms): 663 to 1,570 s each on 32 vCPUs (AMD EPYC, Intel Xeon).", "rev-vdW-DF2 relaxation in VASP, with the learned potential PET-MAD-S choosing the steps, 7 runs (72 to 106 atoms): 754 to 2,765 s each on 32 vCPUs (AMD EPYC).", "single points in VASP, in rev-vdW-DF2, optB88-vdW, BEEF-vdW, 2 runs (72 to 106 atoms): 792 to 1,088 s each on 32 vCPUs (AMD EPYC).", "single points in VASP, in rev-vdW-DF2, with spin (106 atoms): 1,200 s on 32 vCPUs (AMD EPYC)."]}